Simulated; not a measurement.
{"formula": "Ba8AgAs5", "space_group": "I-4", "property": "orbital make-up of the electronic states", "method": {"name": "r²SCAN+rVV10, with Löwdin's projections of the states", "program": "our DFT code", "known_error": "In our tests on 61 crystals, our DFT code and VASP agreed within 0.05 eV on a centre and 1 point on a share nine times in ten, but another choice of orbitals often changes a share by 10 to 60% of itself, and typically moves a centre by 0.1 eV, or by 0.3 for an early metal's d and 0.7 for a metal's p."}, "notes": ["Our DFT code projects the states on free atoms' orbitals, made orthogonal by Löwdin's method, and our own script averages over energy, so counts and shares are approximate.", "A shell's centre is the mean energy of the middle 80% of its filled states, over all its element's atoms, and its marks are the means around their 10% and 90% points. Its count includes its share of the bonds, so a formally empty shell has one too.", "Energies are from the valence-band top, and states are counted down to −12 eV, or −17 for Ba 5p, As 4s and As 4p. A shell may have gaps between its marks, so its centre is a mean and needn't be a level. Weight in a distant band can pull a mark far out, and the centre too.", "The shares of the highest filled and the lowest empty state are means over any states that are degenerate with them. Those within 0.3 eV can differ, since a flatter band nearby can outweigh that state.", "The rest of the states lies in shells that aren't named, such as most elements' outer s, or in no orbital, as between the atoms. Most metals' empty p shells aren't projected on, so their neighbours' counts and shares take in part of that weight.", "The empty d shell of Ba is projected on for the shares, and not for the counts.", "The d shell of Ba is wide enough to take in part of the neighbours' states, so its weight in the filled states can be too high.", "These states are calculated without spin–orbit coupling, which would split Ba 5p.", "The remaining notes are on the crystal's structure and ground state.", "The gap in r²SCAN+rVV10 is typically 20 to 30% too narrow, by our tests."], "structure": {"cell": {"a": 9.985, "c": 9.905}, "sites": [["Ba", "8g", 0.0687, 0.1876, 0.3142], ["Ba", "8g", 0.0787, 0.3341, 0.9436], ["Ag", "2a", 0, 0, 0], ["As", "2c", 0, 0.5, 0.25], ["As", "8g", 0.1314, 0.254, 0.6269]], "relaxed_in": "r²SCAN+rVV10", "starting_structure": "a guess, made by putting other elements into another crystal's structure, and relaxing or resizing it with learned potentials"}, "values": {"filled_shells": {"Ba 5p": {"electrons_per_atom": 6.0, "centre_eV": -13.07, "lower_mark_eV": -13.6, "upper_mark_eV": -12.6}, "Ag 4d": {"electrons_per_atom": 9.9, "centre_eV": -4.42, "lower_mark_eV": -4.5, "upper_mark_eV": -4.4}, "As 4s": {"electrons_per_atom": 1.8, "centre_eV": -8.68, "lower_mark_eV": -9.6, "upper_mark_eV": -8.5}, "As 4p": {"electrons_per_atom": 4.9, "centre_eV": -0.72, "lower_mark_eV": -1.5, "upper_mark_eV": -0.2}}, "shares_within_0.3_eV_of_the_valence_band_top_percent": {"As 4p": 73, "Ba 5d": 21, "the rest": 6}, "shares_within_0.3_eV_of_the_conduction_band_bottom_percent": {"Ba 5d": 71, "As 4p": 7, "As 4s": 1, "the rest": 21}, "shares_of_the_highest_filled_state_percent": {"As 4p": 77, "Ba 5d": 17, "the rest": 6}, "shares_of_the_lowest_empty_state_percent": {"Ba 5d": 78, "As 4s": 1, "As 4p": 1, "the rest": 19}}, "ground_state": {"method": "r²SCAN+rVV10", "program": "our DFT code", "energy_above_hull_meV_per_atom": 0, "magnetic_order": "none"}, "notes_on_the_results": {"notes": ["The highest energy at which Ba 5p holds most of the states is −12.69 eV, and the next band begins 3.60 eV above that."]}, "run_times": {"this_property": ["Our DFT code, r²SCAN+rVV10 single point with density of states, 2 runs (14 atoms, 4×4×4 k-mesh, 8×8×8 k-mesh for the density of states): 60 to 86 s each on 16 vCPUs (AMD EPYC).", "Of these, the runs added for the analysis of the shells (methods run: r²SCAN+rVV10) used 16 vCPU-minutes.", "Of these, the runs added for the analysis of the band edges (methods run: r²SCAN+rVV10) used 23 vCPU-minutes.", "A calculation may also rest on runs that weren't added for it."]}}